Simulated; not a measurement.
{"property": "segregation of a dopant, solute or vacancy to a planar fault", "host": "NiAl", "host_structure": "B2", "fault": "antiphase boundary on (1 1 0), with a shift of 1/2[1 -1 1]", "guest": "Sc on a site of Al", "series": ["Guests on sites of Al at the antiphase boundary on (1 1 0), with a shift of 1/2[1 -1 1] in B2 NiAl"], "definition": "A segregation energy is that of the cell with the guest at a site, less that with it at the reference, 11.2 Å from the fault's middle. A negative one means that the fault binds the guest. As the clean fault relaxed, its two sides moved 0.8 Å sideways from the ideal structure's.", "method": "r²SCAN, with plane waves and PAW, in a fixed periodic cell of 144 sites, in which the faults lie 24 Å apart and the guest 8.1 Å from its images. The learned potential PET-MAD, which knows no charge, relaxed 15 starts, with the guest or its neighbours pushed off each site. r²SCAN relaxed every atom, from each ideal site, keeping each start's symmetry. The plane waves faded out smoothly about a cutoff of 480 eV, with Gaussian smearing of 0.2 eV, and energies are taken to zero width. It was relaxed on 3×3×1 k-points, and its energy is on 9×8×2. The DFT code's search for lower electronic states ran on each final structure, on the coarser mesh, and included magnetic ones. PBEsol and RPBE repeated the main sites as single points on r²SCAN's structures, at 360 and 360 eV. The structures were scaled by 0.999 for PBEsol and 1.018 for RPBE, which brings the pure host to that functional's own volume. There is no spin–orbit coupling, and no vibration or temperature. Neighbours are listed out to 3.03 Å, or to 1.22 times the nearest one's distance if that is more.", "known_errors": "These segregation energies haven't been checked against measurements. Wider or longer cells, or denser k-meshes, moved the energies of ten substitutional solutes in nonmagnetic elemental metals by 0.005 eV (5%) on average, and at most by 0.02. Larger cells weren't tried in compounds. A search with three times the starts and no symmetry changed one of 13 cases drawn at random, none of them an interstitial, by over 0.01 eV. That was Ni in TiN, by 0.06, which can leave its site in several directions. A metal's expansion is an estimate, corrected by the finer mesh's stress and a guessed stiffness, and can differ by 0.05 Å from its relaxed structure's.", "segregation_energy_on_the_site_nearest_the_fault's_middle_eV": {"r2SCAN": -0.136, "PBEsol": -0.117, "RPBE": -0.106}, "agreement": "The methods agree on the sign. They span 0.03, or 25% of their mean size.", "sites": [{"height_ang": -1.08, "segregation_energy_eV": {"r2SCAN": -0.136, "PBEsol": -0.117, "RPBE": -0.106}, "r2SCAN": {"without_the_guest": {"neighbours_ang": "2 Ni at 2.449, 2 Ni at 2.477, 2 Ni at 2.484, 1 Ni at 2.497, 2 Al at 2.736, 2 Al at 2.827, 2 Al at 2.864", "bader_charge_e": 1.84}, "neighbours_ang": "1 Ni at 2.521, 2 Ni at 2.549, 2 Ni at 2.561, 2 Ni at 2.570, 2 Al at 2.764, 2 Al at 2.891, 1 Al at 2.912, 1 Al at 2.917", "move_off_the_site_ang": 0.09, "bader_charge_e": 1.45, "segregation_on_the_coarser_mesh_eV": -0.102}}, {"height_ang": -3.05, "segregation_energy_eV": {"r2SCAN": -0.039, "PBEsol": -0.042, "RPBE": -0.035}, "r2SCAN": {"without_the_guest": {"neighbours_ang": "2 Ni at 2.468, 6 Ni at 2.481, 2 Al at 2.827, 3 Al at 2.863, 1 Al at 2.890", "bader_charge_e": 1.96}, "neighbours_ang": "4 Ni at 2.545, 2 Ni at 2.553, 2 Ni at 2.561, 1 Al at 2.862, 1 Al at 2.874, 3 Al at 2.896, 1 Al at 2.919", "move_off_the_site_ang": 0.01, "bader_charge_e": 1.48, "segregation_on_the_coarser_mesh_eV": -0.031}}, {"height_ang": -5.09, "segregation_energy_eV": {"r2SCAN": 0.037}, "r2SCAN": {"without_the_guest": {"neighbours_ang": "4 Ni at 2.478, 4 Ni at 2.482, 3 Al at 2.859, 2 Al at 2.864, 1 Al at 2.890", "bader_charge_e": 1.93}, "neighbours_ang": "2 Ni at 2.545, 6 Ni at 2.556, 2 Al at 2.893, 2 Al at 2.897, 1 Al at 2.901, 1 Al at 2.928", "move_off_the_site_ang": 0.01, "bader_charge_e": 1.48, "segregation_on_the_coarser_mesh_eV": 0.04}}, {"height_ang": -9.14, "segregation_energy_eV": {"r2SCAN": -0.012}, "r2SCAN": {"without_the_guest": {"neighbours_ang": "8 Ni at 2.479, 5 Al at 2.864, 1 Al at 2.869", "bader_charge_e": 1.94}, "neighbours_ang": "6 Ni at 2.551, 2 Ni at 2.556, 3 Al at 2.897, 3 Al at 2.902", "move_off_the_site_ang": 0.0, "bader_charge_e": 1.48, "segregation_on_the_coarser_mesh_eV": -0.005}}, {"height_ang": -11.16, "role": "the reference", "stands_at_eV": 0.0, "r2SCAN": {"without_the_guest": {"neighbours_ang": "8 Ni at 2.481, 6 Al at 2.864", "bader_charge_e": 1.94}, "neighbours_ang": "4 Ni at 2.550, 4 Ni at 2.558, 5 Al at 2.899, 1 Al at 2.902", "move_off_the_site_ang": 0.0, "bader_charge_e": 1.48}}], "relaxation_volume_at_the_reference_from_the_cell's_pressure_r2SCAN_ang3": 7.5, "clean_fault_r2SCAN": {"energy_mJ_per_m2": 550, "expansion_along_the_normal_ang": 0.09, "volume_for_each_site_ang3": 11.79}, "perfect_crystal_r2SCAN": {"space_group": "Pm-3m (221)", "unstrained_cell_to_which_the_indices_refer": {"a_ang": 2.864, "b_ang": 2.864, "c_ang": 2.864, "alpha": 90.0, "beta": 90.0, "gamma": 90.0}, "bulk_modulus_at_fixed_shape_and_sites_GPa": 176}, "structures_r2SCAN": {"about": "The atoms are those nearest the guest, in Å from it, with z along the fault's normal.", "cell_ang": [[0.0, 8.1, 0.0], [-8.592, 0.0, 0.0], [-1.432, -2.842, 24.389]], "at_a_height_of_-1.08_ang": ["Sc 0.000 0.000 0.000", "Ni -0.001 1.264 2.181", "Ni 1.482 2.072 -0.069", "Ni -1.484 2.073 -0.069", "Ni -1.491 -2.080 -0.039", "Ni 1.492 -2.081 -0.042", "Ni -1.447 0.003 -2.124", "Ni 1.447 0.001 -2.125", "Al -1.491 -0.822 2.178", "Al 1.491 -0.823 2.177", "Al 2.889 -0.012 -0.100", "Al -2.891 -0.011 -0.100", "Al -0.001 -2.045 -2.073", "Al 0.000 2.042 -2.083", "Ni 0.000 -2.766 2.052", "Ni 2.824 1.238 2.052", "Ni -2.825 1.238 2.052", "Al -0.001 4.055 -0.105", "Al 2.865 -2.022 -2.070", "Al -2.865 -2.021 -2.069", "Al 2.869 2.015 -2.082", "Al -2.871 2.015 -2.081", "Al 0.000 0.013 -4.114", "Al -1.421 3.278 2.114", "Al 1.422 3.278 2.114", "Ni 0.001 -0.785 4.119", "Al -1.448 1.232 4.116", "Al 1.449 1.232 4.115", "Ni 2.896 -2.835 2.095", "Ni -2.895 -2.835 2.096"], "at_the_reference": ["Sc 0.000 0.000 0.000", "Ni -1.473 -2.082 0.004", "Ni 1.474 2.081 0.001", "Ni -1.474 2.082 0.004", "Ni 1.473 -2.083 0.002", "Ni 1.471 -0.005 2.092", "Ni -1.471 -0.004 2.092", "Ni 1.471 0.000 -2.093", "Ni -1.471 0.001 -2.093", "Al 2.897 -0.001 0.001", "Al -2.897 -0.001 0.000", "Al 0.001 2.045 2.056", "Al 0.000 -2.047 -2.055", "Al 0.000 2.047 -2.055", "Al 0.000 -2.048 2.055", "Al 0.000 4.049 0.001", "Al 2.867 2.016 2.034", "Al 2.867 2.019 -2.033", "Al 2.868 -2.018 -2.032", "Al -2.867 2.016 2.034", "Al -2.867 2.019 -2.032", "Al -2.867 -2.018 -2.032", "Al 2.867 -2.021 2.033", "Al -2.867 -2.021 2.034", "Al 0.000 0.001 -4.062", "Al -0.001 0.004 4.067"]}, "run_times": ["r²SCAN relaxation of the perfect crystal, in the DFT code (2 atoms): 16 s on 8 vCPUs (AMD EPYC).", "a search of a boundary's structures on the learned potential PET-MAD (24 atoms): 40 s on 16 vCPUs (AMD EPYC).", "r²SCAN relaxation of a fault, with single points of it and of the perfect crystal, in the DFT code (24 atoms): 543 s on 16 vCPUs (AMD EPYC).", "a search of a guest's sites and forms on the learned potential PET-MAD (144 atoms): 62 s on 16 vCPUs (AMD EPYC).", "r²SCAN runs of the wide cell without a guest, in the DFT code, 2 runs (144 atoms): 314 to 497 s each on 16 vCPUs (AMD EPYC).", "r²SCAN relaxation and single point of a guest at one site, in the DFT code, 5 runs (144 atoms): 814 to 2,229 s each on 32 vCPUs (AMD EPYC, Intel Xeon).", "PBEsol search for the perfect crystal's volume, in the DFT code (2 atoms): 5 s on 8 vCPUs (AMD EPYC).", "PBEsol single points on r²SCAN's structures, in the DFT code, 3 runs (144 atoms): 489 to 757 s each on 16 vCPUs (AMD EPYC).", "RPBE search for the perfect crystal's volume, in the DFT code (2 atoms): 7 s on 8 vCPUs (AMD EPYC).", "RPBE single points on r²SCAN's structures, in the DFT code, 3 runs (144 atoms): 512 to 788 s each on 16 vCPUs (AMD EPYC)."]}